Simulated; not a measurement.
{"material": "amorphous Si₄₇Al₃₀Y₂₃ oxynitride with 13% N", "family": "silicate, aluminate and oxynitride glasses", "design": {"Al": 30, "Mg": 0, "Sr": 0, "La": 0, "Y": 23, "Sc": 0, "Ta": 0, "Ti": 0, "nitrogen": 13}, "nominal_atomic_percent": {"Si": 17.88, "Al": 11.41, "Y": 8.75, "O": 53.91, "N": 8.05}, "method": "One small cell of this glass, which a learned potential quenched from the melt. r²SCAN in the DFT code relaxed the atoms without spin, in a cell whose volume the potential had set, and HSE06 was run on the result. A gap lies between a cell's highest filled and lowest empty levels at Γ, so tail and defect states count. The formation energy is from the elements' crystals and O₂ and N₂ molecules, with no correction. The quench is many orders of magnitude faster than any real melt's, and the glass has no hydrogen or pores, so a deposited film may be denser or lighter. This composition may crystallise, unmix or lose nitrogen when it is really melted.", "check_against_measurements": "None of these values has been checked against measurements.", "atoms_in_the_cell": {"Al": 9, "N": 6, "O": 43, "Si": 14, "Y": 7}, "shows_crystalline_order": false, "formation_energy_ev_per_atom": -2.944, "r2scan_gap_ev": 4.048, "hse06_gap_ev": 4.984, "relaxation": {"converged": true, "steps": 6, "energy_change_ev": -0.094, "largest_force_left_ev_per_angstrom": 0.048}, "structure_from_the_learned_potential": {"cubic_cell_side_angstrom": 10.078, "positions_angstrom": {"Al": [[6.913, 8.467, 5.61], [4.103, 4.543, 3.531], [5.464, 0.798, 2.354], [1.948, 3.48, 5.74], [1.782, 2.72, 2.71], [2.717, 0.156, 3.974], [3.651, 4.764, 0.697], [5.464, 5.935, 5.871], [6.254, 3.2, 1.85]], "N": [[0.154, 1.827, 0.777], [0.116, 3.496, 3.022], [9.861, 6.95, 6.731], [7.031, 6.715, 6.415], [9.476, 9.235, 1.671], [1.837, 4.891, 7.393]], "O": [[3.629, 3.879, 9.202], [3.292, 9.294, 7.479], [4.953, 4.416, 1.973], [7.594, 8.486, 3.975], [8.942, 0.639, 3.909], [3.557, 3.224, 6.61], [2.184, 5.82, 0.953], [5.667, 8.514, 8.408], [10.073, 4.395, 0.432], [8.549, 2.235, 8.272], [4.831, 7.388, 5.057], [2.789, 3.135, 1.35], [8.71, 4.569, 7.156], [4.502, 6.385, 0.267], [7.531, 7.862, 0.195], [4.545, 5.649, 7.37], [5.684, 9.784, 6.073], [2.826, 3.313, 4.086], [9.394, 8.945, 8.876], [3.313, 6.1, 3.383], [7.903, 3.48, 1.471], [4.288, 0.687, 3.611], [6.625, 4.257, 8.639], [1.931, 9.713, 0.675], [1.019, 5.044, 5.028], [7.022, 0.014, 2.047], [0.685, 9.634, 6.802], [2.605, 0.814, 5.592], [5.213, 4.538, 4.86], [2.787, 8.534, 3.559], [0.117, 6.086, 2.612], [2.315, 7.142, 5.734], [0.035, 6.987, 0.18], [5.561, 1.899, 0.85], [6.103, 2.291, 3.339], [7.015, 2.657, 6.322], [2.011, 1.385, 8.27], [8.287, 9.252, 6.546], [1.53, 0.914, 2.882], [8.672, 5.395, 4.667], [4.666, 9.677, 1.036], [5.067, 0.899, 8.408], [0.576, 2.516, 6.245]], "Si": [[8.496, 5.923, 6.226], [7.575, 3.426, 7.673], [0.595, 5.79, 1.071], [8.276, 9.586, 2.98], [9.586, 8.586, 7.282], [9.965, 4.977, 3.791], [0.676, 0.358, 1.443], [9.105, 8.242, 0.278], [3.328, 7.291, 4.476], [9.464, 3.157, 1.487], [3.471, 4.467, 7.699], [2.128, 0.299, 7.062], [1.253, 6.105, 6.366], [4.905, 9.618, 7.508]], "Y": [[6.54, 10.001, 9.918], [0.488, 3.02, 8.571], [3.309, 7.958, 1.254], [8.9, 1.337, 5.894], [5.112, 2.136, 5.27], [3.502, 1.473, 10.004], [6.151, 6.409, 8.988]]}}, "structure_relaxed_by_dft": {"cubic_cell_side_angstrom": 10.078, "positions_angstrom": {"Al": [[6.916, 8.461, 5.599], [4.107, 4.557, 3.528], [5.476, 0.814, 2.393], [1.963, 3.525, 5.73], [1.76, 2.727, 2.702], [2.724, 0.167, 3.977], [3.623, 4.736, 0.682], [5.469, 5.949, 5.864], [6.247, 3.203, 1.873]], "N": [[0.144, 1.823, 0.788], [0.103, 3.5, 3.015], [9.857, 6.973, 6.689], [7.032, 6.728, 6.432], [9.472, 9.225, 1.669], [1.842, 4.917, 7.364]], "O": [[3.609, 3.874, 9.182], [3.306, 9.272, 7.498], [4.928, 4.4, 1.969], [7.594, 8.477, 3.971], [8.924, 0.649, 3.884], [3.562, 3.247, 6.6], [2.167, 5.8, 0.952], [5.666, 8.481, 8.435], [10.051, 4.382, 0.427], [8.597, 2.271, 8.254], [4.839, 7.405, 5.048], [2.772, 3.112, 1.336], [8.696, 4.594, 7.158], [4.482, 6.354, 0.258], [7.544, 7.846, 0.2], [4.562, 5.655, 7.372], [5.688, 9.767, 6.1], [2.82, 3.331, 4.067], [9.399, 8.922, 8.869], [3.309, 6.111, 3.385], [7.884, 3.481, 1.459], [4.296, 0.708, 3.642], [6.624, 4.227, 8.649], [1.928, 9.726, 0.676], [1.026, 5.089, 5.002], [7.025, 0.032, 2.063], [0.702, 9.625, 6.809], [2.616, 0.784, 5.609], [5.204, 4.549, 4.862], [2.806, 8.546, 3.542], [0.079, 6.086, 2.592], [2.332, 7.17, 5.734], [0.031, 6.964, 0.155], [5.536, 1.891, 0.896], [6.131, 2.295, 3.366], [7.033, 2.646, 6.332], [2.028, 1.36, 8.273], [8.3, 9.282, 6.528], [1.526, 0.915, 2.883], [8.651, 5.392, 4.657], [4.651, 9.651, 1.062], [5.083, 0.863, 8.432], [0.599, 2.568, 6.257]], "Si": [[8.492, 5.933, 6.219], [7.588, 3.429, 7.675], [0.573, 5.766, 1.065], [8.269, 9.574, 2.975], [9.581, 8.603, 7.268], [9.953, 4.985, 3.781], [0.666, 0.356, 1.447], [9.113, 8.226, 0.275], [3.338, 7.311, 4.465], [9.445, 3.151, 1.483], [3.475, 4.485, 7.688], [2.146, 0.274, 7.075], [1.257, 6.132, 6.348], [4.917, 9.588, 7.534]], "Y": [[6.523, 9.96, 9.951], [0.516, 3.017, 8.562], [3.296, 7.936, 1.253], [8.921, 1.378, 5.853], [5.121, 2.151, 5.286], [3.5, 1.44, 10.029], [6.162, 6.381, 9.003]]}}, "run_times": ["a learned potential's quench at 7 K/ps in LAMMPS, 4 melts to a run, 4 runs (397 atoms): 3,627 to 3,814 s each on 4 vCPUs (AMD EPYC).", "a learned potential's quench of 6 small cells in LAMMPS (79 atoms): 182 s on 4 vCPUs (AMD EPYC).", "r²SCAN relaxation, 6 runs (79 to 81 atoms): 24 to 62 s each on 16 vCPUs (Intel Xeon).", "r²SCAN single point, 6 runs (79 to 81 atoms): 6 to 15 s each on 16 vCPUs (Intel Xeon).", "HSE06 single point, 6 runs (79 to 81 atoms): 18 to 45 s each on 16 vCPUs (Intel Xeon)."]}